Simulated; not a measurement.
{"formula": "SrGa3Al9O19", "space_group": "P6_3/mmc", "property": "band gap", "method": {"name": "HSE06, without phonons or spin–orbit coupling, but for the values that name the coupling", "program": "dft", "known_error": "In our tests on crystals other than halides to which it gave 4 to 6 eV, HSE06 missed 14 measured band gaps by 0.4 eV on average, nearly always too narrow, and 28 edges of absorption by as much, either way."}, "values": {"band_gap_eV": 5.32, "gap_type": "direct", "valence_top_at": "Γ", "conduction_bottom_at": "Γ", "least_direct_gap_eV": 5.32, "band_gap_with_spin_orbit_eV": 5.32}, "structure": {"cell": {"a": 5.617, "c": 22.149}, "sites": [["Sr", "2c", "1/3", "2/3", 0.25], ["Ga", "2b", 0, 0, 0.25], ["Ga", "4f", "1/3", "2/3", 0.528], ["Al", "2a", 0, 0, 0], ["Al", "4f", "1/3", "2/3", 0.6901], ["Al", "12k", 0.1682, 0.3364, 0.1093], ["O", "4e", 0, 0, 0.1485], ["O", "4f", "1/3", "2/3", 0.0571], ["O", "6h", 0.8137, 0.6274, 0.25], ["O", "12k", 0.1509, 0.3018, 0.5527], ["O", "12k", 0.4978, 0.9956, 0.1483]], "relaxed_in": "r²SCAN", "starting_structure": "a guess, made by putting other elements into another crystal's structure, and relaxing or resizing it with learned potentials"}, "ground_state": {"method": "r²SCAN", "program": "dft", "energy_above_hull_meV_per_atom": 0, "band_gap_eV": 4.17, "magnetic_order": "none"}, "notes_on_the_results": {"notes": ["Spin–orbit coupling doesn't change the gap in r²SCAN on this structure, and so is taken not to change HSE06's.", "The remaining notes are on the crystal's structure and ground state.", "The crystal's relaxation began in space group P6_3mc with 64 atoms in the primitive cell, and ended within 0.03 Å of the higher symmetry of space group P6_3/mmc."]}, "run_times": {"this_property": ["HSE06 single point with band energies (64 atoms, 16 k-points, bands at 4 k-points): 72 s on 32 vCPUs (AMD EPYC).", "r²SCAN+SOC single point with band energies (64 atoms, 16 k-points, with a search for the band edges over many further k-points): 45 s on 16 vCPUs (AMD EPYC).", "Together these used 50 vCPU-minutes.", "Of these, the runs added for a study of the band edges with spin–orbit coupling (methods run: r²SCAN+SOC) used 12 vCPU-minutes.", "A calculation may also rest on runs that weren't added for it."]}}